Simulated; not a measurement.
{"series": "The ideal strength of MnP-type crystals in shear on (1 0 0) along [0 1 0]", "what_changes": "the crystal", "about": "These values are gathered from the members' own records, and the series may have further members that aren't given here. A pair of members is compared in the methods that have both. The methods disagree on it if two put it in opposite orders, each by more than any stated margin, and it's otherwise too close to tell if one is within that margin. Signs are counted likewise. A percentage is null where the mean size is within the margin. Agreement between methods doesn't show that they're right.", "quantities": [{"quantity": "the peak stress, in GPa", "methods_and_checks": ["The ideal strength is the first peak of the true stress against the engineering strain, along a path that keeps the cell's periodicity and the symmetry that the load leaves. It is an upper bound for a crystal with no defects, and real ones usually fail far below it. Each functional followed its own path in VASP 6.6.1 (a patched build). On the cases calculated so far, the main method missed its check against published measurements, most of them taken from abstracts or at second hand: a crystal's lowest limit in shear differed from the stress at an indenter's first pop-in by 38% (1.9 GPa) at the median of 22 crystals, and was the higher in 12, and the order was right in 83% of the pairs whose measurements differ by over 30%."], "members": [{"member": "MnP-type NiSi", "note": "In RPBE the structure changes abruptly, or the stress dips, just past 9.6% strain and 10.4 GPa, so its highest stress may be another form's. ", "r2SCAN": 13.6, "PBEsol": 13.2, "RPBE": 11.9}, {"member": "MnP-type IrSi", "r2SCAN": 8.49, "PBEsol": 11.2, "RPBE": 8.07}], "agreement": {"margin": 0.2, "all methods": {"on_each_member's_sign": {"agree": 2, "disagree": 0}, "on_each_pair's_order": {"agree": 1, "disagree": 0}}, "PBEsol against r2SCAN": {"on_each_member's_sign": {"agree": 2, "disagree": 0}, "on_each_pair's_order": {"agree": 1, "disagree": 0}, "mean_difference": 1.15, "mean_absolute_difference_as_percent_of_the_mean_size": 14.1, "mean_absolute_difference_in_changes_between_members_as_percent_of_their_mean_size": 60.9}, "RPBE against r2SCAN": {"on_each_member's_sign": {"agree": 2, "disagree": 0}, "on_each_pair's_order": {"agree": 1, "disagree": 0}, "mean_difference": -1.06, "mean_absolute_difference_as_percent_of_the_mean_size": 9.6, "mean_absolute_difference_in_changes_between_members_as_percent_of_their_mean_size": 25.0}}}, {"quantity": "the strain at the peak, in per cent", "methods_and_checks": ["The ideal strength is the first peak of the true stress against the engineering strain, along a path that keeps the cell's periodicity and the symmetry that the load leaves. It is an upper bound for a crystal with no defects, and real ones usually fail far below it. Each functional followed its own path in VASP 6.6.1 (a patched build). On the cases calculated so far, the main method missed its check against published measurements, most of them taken from abstracts or at second hand: a crystal's lowest limit in shear differed from the stress at an indenter's first pop-in by 38% (1.9 GPa) at the median of 22 crystals, and was the higher in 12, and the order was right in 83% of the pairs whose measurements differ by over 30%."], "members": [{"member": "MnP-type NiSi", "note": "In RPBE the structure changes abruptly, or the stress dips, just past 9.6% strain and 10.4 GPa, so its highest stress may be another form's. ", "r2SCAN": 10.9, "PBEsol": 10.5, "RPBE": 15.8}, {"member": "MnP-type IrSi", "r2SCAN": 14.0, "PBEsol": 21.0, "RPBE": 17.5}], "agreement": {"margin": 2.0, "all methods": {"on_each_member's_sign": {"agree": 2, "disagree": 0}, "on_each_pair's_order": {"agree": 0, "disagree": 0, "too_close_to_tell": 1}}, "PBEsol against r2SCAN": {"on_each_member's_sign": {"agree": 2, "disagree": 0}, "on_each_pair's_order": {"agree": 1, "disagree": 0}, "mean_difference": 3.3, "mean_absolute_difference_as_percent_of_the_mean_size": 29.7, "mean_absolute_difference_in_changes_between_members_as_percent_of_their_mean_size": 238.7}, "RPBE against r2SCAN": {"on_each_member's_sign": {"agree": 2, "disagree": 0}, "on_each_pair's_order": {"agree": 0, "disagree": 0, "too_close_to_tell": 1}, "mean_difference": 4.2, "mean_absolute_difference_as_percent_of_the_mean_size": 33.7, "mean_absolute_difference_in_changes_between_members_as_percent_of_their_mean_size": 45.2}}}]}